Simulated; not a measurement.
{"material": "Cmc2₁ SrBi₂Ta₂O₉(100) on P-3m1 BaMg₂As₂(0001)", "family": "junctions of semiconductors and insulators", "design": {"substrate": "BaMg2As2", "film": "SrBi2Ta2O9", "fit": 1}, "method": "One abrupt interface between two stoichiometric slabs in vacuum, at 0 K, with the film strained to the substrate. Indices are on the axes of each space group's standard setting. Each crystal was relaxed beforehand in r²SCAN+rVV10 in VASP. The learned potential PET-MAD ranked its faces and endings, and with D3 chose the arrangement, and but for magnetic metals and some other magnets set the film's thinning and inner displacements and each slab's far face, which DFT holds as they are. r²SCAN+rVV10 in our DFT code (PAW, 480 eV, dipole correction) relaxed up to 6 Å on each side of the interface, and the same atoms of each slab alone, for up to three pairs of endings. The values are those of the pair with the highest work of separation less the cost of its two cuts, which is the potential's less what the bare slabs gain in DFT. Band edges are those of the unstrained bulk crystals in HSE06, plus any spin–orbit shift from r²SCAN in VASP, lined up by the atoms' potentials in each slab's middle, and followed to the interface along any field there.", "check_against_measurements": {"summary": "The valence offsets were compared with published measurements on 103 pairs, whatever face was measured, and the conduction offsets on 40, many of them derived from measured gaps. They were 0.91 and 0.93 eV off (root mean square). Half of the valence offsets were within 0.38 eV, but 19 missed by over 1 eV, and the worst by 3.9 eV. Sorted afterwards, those with a face that is said to be made neutral by a partly filled plane, or with a warning of a field, did no better than predicting no change, and those with a gap of over 6 eV were about 1.2 eV off. The work and the dipole are unchecked. About a fifth of the library was added after this comparison: most of its magnets, ordered alloys and semimetals, every crystal of over 24 atoms, and those with Pr, Nd or a noble gas.", "properties": {"valence offset": {"bar": "missed, with a mean error in a change of 0.92 eV, against a bar of 0.35 and 1.76 for predicting no change", "least_change_taken_as_resolved": "0.95 eV"}, "conduction offset": {"bar": "missed, with a mean error in a change of 0.70 eV, against a bar of 0.35 and 1.42 for predicting no change", "least_change_taken_as_resolved": "0.95 eV"}}}, "known_limit": "Our DFT code often warns that a k-mesh, which is shifted off Γ, lacks the crystal's symmetry. For 107 bulk crystals with that warning, the HSE06 gaps were within 0.1 eV of VASP's. Its effect on the slabs is untested.", "warnings": ["Only those faces of SrBi₂Ta₂O₉ that have small cells were tried, so it may have one of lower energy.", "Nothing tests how far the two crystals would react in time, or whether this interface could be grown. Other faces, endings or oxygen contents can give very different values."], "caution": "Some of these results are doubtful; see the notes after them.", "substrate": {"formula": "BaMg2As2", "space_group": "P-3m1", "lattice_lengths_A": [4.468, 4.468, 7.729], "face": "(0001)", "cells_in_the_ending": 1, "outer_planes_before_relaxing": "Mg, As at 0.8 Å, Ba at 2.9 Å", "on_the_relaxed_bare_face": "each element's outermost atom lies at a depth of 0.0 Å for Mg, 0.6 Å for As and 2.8 Å for Ba", "hse06_gap_eV": 1.57, "r2scan_rvv10_gap_without_spin_orbit_coupling_eV": 1.4, "spin_orbit_coupling_included": true, "bare_ionisation_energy_eV": 4.26, "bare_electron_affinity_eV": 2.69}, "film": {"formula": "SrBi2Ta2O9", "space_group": "Cmc2_1", "lattice_lengths_A": [24.755, 5.533, 5.518], "face": "(100)", "cells_in_the_ending": 1, "outer_planes_before_relaxing": "O₂, Bi₂ at 1.3 Å, O₂ at 2.3 Å (the cut goes through a plane of O₄, and leaves it partly filled, with O₂)", "on_the_relaxed_bare_face": "each element's outermost atom lies at a depth of 0.0 Å for O, 0.8 Å for Bi, 4.3 Å for Ta and 6.5 Å for Sr", "note": "The lattice lengths are the unstrained crystal's, and the bare levels the strained film's.", "hse06_gap_eV": 3.74, "r2scan_rvv10_gap_without_spin_orbit_coupling_eV": 2.9, "spin_orbit_coupling_included": true, "bare_ionisation_energy_eV": 7.82, "bare_electron_affinity_eV": 4.08}, "fit": "3 cells of SrBi₂Ta₂O₉(100) on 5 of BaMg₂As₂(0001), with [01-1] along [1-100], in 86.4 Å² and 243 atoms; the film is strained by −1.0% and −4.7% in the plane and +2.6% along its normal", "values": {"valence_offset_eV": -2.41, "conduction_offset_eV": -0.25, "work_of_separation_J_per_m2": 1.4, "shortest_distance_across_A": 1.96, "interface_dipole_eV": 1.14, "alignment": "staggered (type II), with the lower conduction edge in SrBi₂Ta₂O₉ and the higher valence edge in BaMg₂As₂"}, "standard_errors": {}, "definitions": {"valence_offset_eV": "The film's valence edge less the substrate's.", "conduction_offset_eV": "The film's conduction edge less the substrate's.", "work_of_separation_J_per_m2": "The energy to part the interface into two relaxed slabs, with the film still strained.", "shortest_distance_across_A": "The shortest distance between an atom of the substrate and one of the film.", "interface_dipole_eV": "How far joining raises the film's levels against the substrate's, from where a common vacuum level puts them."}, "search": ["the learned potential PET-MAD, with D3's dispersion, relaxed 32 placings, and has a work of separation of 1.42 J/m² for this one", "BaMg₂As₂ ends, before relaxing and in one cell of its face, in Mg, As at 0.8 Å, Ba at 2.9 Å", "SrBi₂Ta₂O₉ ends, before relaxing and in one cell of its face, in O₂, Bi₂ at 1.3 Å, O₂ at 2.3 Å (the cut goes through a plane of O₄, and leaves it partly filled, with O₂)"], "other_endings": [], "bonding": "shortest distance across 1.96 Å (O–Mg, the film's atom first); contacts within 1.17 times their covalent radii and 0.7 Å of both atoms' shortest: O–Mg 6.9 per nm² at 1.96–2.04 Å, Bi–As 2.3 per nm² at 2.77–2.84 Å", "structure": {"cell_A": [[0.0, 7.739, 0.0], [-11.17, -3.869, 0.0], [0.0, 0.0, 61.44]], "symbols": "Mg As Ba As Mg Mg As Ba As Mg Mg As Ba As Mg Mg As Ba As Mg Mg As Ba As Mg Mg As Ba As Mg Mg As Ba As Mg Mg As Ba As Mg Mg As Ba As Mg Mg As Ba As Mg Mg As Ba As Mg Mg As Ba As Mg Mg As Ba As Mg Mg As Ba As Mg Mg As Ba As Mg O O Bi Bi O O Ta Ta O O O O Sr Sr O O O O O O Ta Ta O O Bi Bi O O O O Bi Bi O O Ta Ta O O O O Sr Sr O O O O Ta Ta O O O O Bi Bi O O O O Bi Bi O O Ta Ta O O O O Sr Sr O O O O O O Ta Ta O O Bi Bi O O O O Bi Bi O O Ta Ta O O O O Sr Sr O O O O Ta Ta O O O O Bi Bi O O O O Bi Bi O O Ta Ta O O O O Sr Sr O O O O O O Ta Ta O O Bi Bi O O O O Bi Bi O O Ta Ta O O O O Sr Sr O O O O Ta Ta O O O O Bi Bi O O", "substrate_atoms": 75, "positions_from_the_learned_potential_A": [[-6.71, 1.29, 6.57], [-8.94, 2.58, 7.15], [-8.93, 0.0, 9.35], [-6.7, 1.29, 11.45], [-8.94, 2.58, 12.25], [-6.7, 1.29, 14.15], [-8.94, 2.58, 14.95], [-8.94, -0.0, 17.06], [-6.7, 1.29, 19.18], [-8.94, 2.58, 19.98], [-6.7, 1.29, 21.88], [-8.94, 2.58, 22.67], [-9.02, -0.0, 24.83], [-6.78, 1.23, 26.61], [-8.81, 2.63, 27.64], [-2.24, 1.29, 6.57], [-4.47, 2.58, 7.15], [-4.47, 0.0, 9.35], [-2.23, 1.29, 11.45], [-4.47, 2.58, 12.25], [-2.23, 1.29, 14.15], [-4.47, 2.58, 14.95], [-4.47, -0.0, 17.06], [-2.23, 1.29, 19.18], [-4.47, 2.58, 19.98], [-2.23, 1.29, 21.88], [-4.47, 2.58, 22.67], [-4.47, 0.01, 24.7], [-2.38, 1.3, 26.91], [-4.75, 2.36, 27.6], [-4.47, 5.16, 6.57], [-6.71, -1.29, 7.15], [-6.7, 3.87, 9.35], [-4.47, 5.16, 11.45], [-6.7, -1.29, 12.25], [-4.47, 5.16, 14.15], [-6.7, -1.29, 14.95], [-6.7, 3.87, 17.06], [-4.47, 5.16, 19.18], [-6.7, -1.29, 19.98], [-4.47, 5.16, 21.88], [-6.7, -1.29, 22.67], [-6.72, 3.88, 24.75], [-4.4, 4.97, 26.91], [-6.39, -1.1, 27.7], [-8.94, -2.58, 6.57], [-0.0, 2.58, 7.15], [-11.17, -3.86, 9.35], [-8.94, -2.58, 11.45], [0.0, 2.58, 12.25], [-8.94, -2.58, 14.15], [0.0, 2.58, 14.95], [0.0, 0.0, 17.06], [-8.94, -2.58, 19.18], [0.0, 2.58, 19.98], [-8.94, -2.58, 21.88], [0.0, 2.58, 22.67], [-11.14, -3.82, 24.9], [-8.77, -2.46, 26.94], [-0.34, 2.67, 28.04], [-0.0, 5.16, 6.57], [-2.24, 6.45, 7.15], [-2.23, 3.87, 9.35], [0.0, 5.16, 11.45], [-2.23, 6.45, 12.25], [0.0, 5.16, 14.15], [-2.23, 6.45, 14.95], [-2.23, 3.87, 17.06], [0.0, 5.16, 19.18], [-2.23, 6.45, 19.98], [0.0, 5.16, 21.88], [-2.23, 6.45, 22.67], [-2.17, 3.84, 24.8], [-11.12, 1.37, 27.09], [-2.2, 6.52, 27.55], [-3.82, 4.46, 54.85], [-2.54, 1.95, 54.87], [-5.97, -0.2, 53.81], [-1.81, 0.38, 53.76], [-4.59, 5.74, 52.44], [-11.14, 2.74, 52.44], [-4.16, 6.14, 50.65], [-0.42, 6.19, 50.66], [-4.47, 0.42, 50.7], [-2.3, 6.61, 50.76], [-3.94, 4.3, 50.21], [-2.31, 2.17, 50.11], [-2.21, 0.33, 48.5], [-2.23, 4.16, 48.5], [-0.63, 6.1, 48.5], [-3.97, 6.33, 48.49], [-2.29, 2.13, 46.78], [-3.89, 4.29, 46.65], [-2.29, 6.65, 46.31], [-4.49, 0.42, 46.36], [-0.42, 6.17, 46.31], [-4.13, 6.16, 46.32], [-0.19, 6.39, 44.46], [-4.38, 6.03, 44.46], [-2.0, 0.24, 43.42], [-5.86, 0.06, 43.46], [-2.1, 6.08, 42.18], [-4.01, 0.22, 42.15], [-2.15, 2.15, 42.15], [-3.96, 4.15, 42.12], [-4.0, 2.0, 40.85], [-3.85, 6.04, 40.88], [-2.51, 0.23, 39.84], [-2.05, 4.46, 39.84], [-2.27, 0.36, 37.98], [-2.28, 4.23, 37.98], [-2.63, 2.35, 37.94], [-4.15, 4.72, 37.99], [-2.03, 6.23, 37.64], [-4.16, 0.2, 37.52], [-4.07, 6.14, 35.8], [-0.37, 6.09, 35.8], [-2.49, 4.17, 35.8], [-2.11, 0.53, 35.8], [-4.15, 0.2, 34.17], [-2.06, 6.24, 34.04], [-2.3, 4.27, 33.67], [-2.28, 0.36, 33.69], [-4.18, 4.7, 33.58], [-2.61, 2.38, 33.69], [-1.93, 4.57, 31.86], [-2.4, 0.28, 31.81], [-4.26, 4.84, 29.65], [-3.98, 0.46, 30.21], [-5.45, -1.09, 29.49], [-2.55, 6.25, 29.49], [-0.1, 0.59, 54.85], [-9.99, 1.95, 54.87], [-2.24, 3.67, 53.81], [-9.26, 0.38, 53.76], [-0.86, 1.87, 52.44], [-7.42, -1.13, 52.44], [-0.44, 2.27, 50.65], [-7.86, -1.55, 50.66], [-0.74, 4.29, 50.7], [-9.75, -1.13, 50.76], [-0.22, 0.43, 50.21], [-9.75, 2.17, 50.11], [-9.65, 0.33, 48.5], [-9.68, 4.16, 48.5], [-8.07, -1.63, 48.5], [-0.25, 2.47, 48.49], [-9.74, 2.13, 46.78], [-0.17, 0.42, 46.65], [-9.73, -1.08, 46.31], [-0.77, 4.29, 46.36], [-7.87, -1.57, 46.31], [-0.41, 2.29, 46.32], [-7.63, -1.35, 44.46], [-0.65, 2.16, 44.46], [-9.44, 0.24, 43.42], [-2.13, 3.93, 43.46], [-9.55, -1.66, 42.18], [-0.29, 4.09, 42.15], [-9.6, 2.15, 42.15], [-0.24, 0.28, 42.12], [-0.27, 5.87, 40.85], [-0.13, 2.17, 40.88], [-9.96, 0.23, 39.84], [-9.5, -3.28, 39.84], [-9.72, 0.36, 37.98], [-9.73, 4.23, 37.98], [-10.08, 2.35, 37.94], [-0.43, 0.85, 37.99], [-9.48, -1.51, 37.64], [-0.43, 4.07, 37.52], [-0.34, 2.27, 35.8], [-7.82, -1.64, 35.8], [-9.93, 4.17, 35.8], [-9.56, 0.53, 35.8], [-0.43, 4.06, 34.12], [-9.47, -1.5, 34.0], [-9.73, 4.23, 33.63], [-9.74, 0.35, 33.6], [-0.43, 0.85, 33.71], [-10.06, 2.34, 33.64], [-9.64, -3.18, 31.8], [-10.18, 0.01, 31.76], [-0.49, 2.27, 31.27], [-0.66, 5.5, 30.27], [-1.18, 3.57, 29.63], [-10.72, -2.33, 29.49], [-7.55, 0.59, 54.85], [-6.27, -1.92, 54.87], [-9.69, 3.67, 53.81], [-5.53, 4.25, 53.76], [-8.31, 1.87, 52.44], [-3.69, 2.74, 52.44], [-7.89, 2.27, 50.65], [-4.14, 2.32, 50.66], [-8.19, 4.29, 50.7], [-6.03, 2.74, 50.76], [-7.67, 0.43, 50.21], [-6.03, -1.7, 50.11], [-5.93, 4.2, 48.5], [-5.95, 0.29, 48.5], [-4.35, 2.24, 48.5], [-7.7, 2.47, 48.49], [-6.02, -1.74, 46.78], [-7.62, 0.42, 46.65], [-6.01, 2.79, 46.31], [-8.22, 4.29, 46.36], [-4.14, 2.3, 46.31], [-7.86, 2.29, 46.32], [-3.91, 2.52, 44.46], [-8.1, 2.16, 44.46], [-5.72, 4.11, 43.42], [-9.58, 3.93, 43.46], [-5.83, 2.21, 42.18], [-7.73, 4.09, 42.15], [-5.87, -1.72, 42.15], [-7.69, 0.28, 42.12], [-7.72, -1.87, 40.85], [-7.58, 2.17, 40.88], [-6.24, 4.1, 39.84], [-5.77, 0.59, 39.84], [-6.0, 4.23, 37.98], [-6.0, 0.36, 37.98], [-6.35, -1.52, 37.94], [-7.87, 0.85, 37.99], [-5.76, 2.36, 37.64], [-7.88, 4.07, 37.52], [-7.79, 2.27, 35.8], [-4.09, 2.23, 35.8], [-6.21, 0.3, 35.8], [-5.84, 4.4, 35.8], [-7.89, 4.06, 34.11], [-5.79, 2.35, 34.0], [-6.0, 0.33, 33.67], [-6.02, 4.21, 33.62], [-7.86, 0.83, 33.45], [-6.35, -1.53, 33.68], [-5.46, 0.57, 31.85], [-6.36, 3.91, 31.75], [-7.0, 2.14, 30.77], [-8.65, -2.5, 29.77], [-8.44, 3.15, 29.5], [-5.25, 2.34, 29.55]], "relaxed_positions_A": [[-6.71, 1.29, 6.57], [-8.94, 2.58, 7.15], [-8.93, 0.0, 9.35], [-6.7, 1.29, 11.45], [-8.94, 2.58, 12.25], [-6.7, 1.29, 14.15], [-8.94, 2.58, 14.95], [-8.94, 0.0, 17.06], [-6.7, 1.29, 19.18], [-8.94, 2.58, 19.98], [-6.7, 1.29, 21.88], [-8.94, 2.58, 22.67], [-9.01, 0.0, 24.82], [-6.8, 1.24, 26.66], [-8.81, 2.66, 27.66], [-2.24, 1.29, 6.57], [-4.47, 2.58, 7.15], [-4.47, 0.0, 9.35], [-2.23, 1.29, 11.45], [-4.47, 2.58, 12.25], [-2.23, 1.29, 14.15], [-4.47, 2.58, 14.95], [-4.47, 0.0, 17.06], [-2.23, 1.29, 19.18], [-4.47, 2.58, 19.98], [-2.23, 1.29, 21.88], [-4.47, 2.58, 22.67], [-4.48, 0.01, 24.71], [-2.39, 1.29, 26.94], [-4.75, 2.38, 27.61], [-4.47, 5.16, 6.57], [-6.71, -1.29, 7.15], [-6.7, 3.87, 9.35], [-4.47, 5.16, 11.45], [-6.7, -1.29, 12.25], [-4.47, 5.16, 14.15], [-6.7, -1.29, 14.95], [-6.7, 3.87, 17.06], [-4.47, 5.16, 19.18], [-6.7, -1.29, 19.98], [-4.47, 5.16, 21.88], [-6.7, -1.29, 22.67], [-6.71, 3.87, 24.74], [-4.4, 4.97, 26.92], [-6.38, -1.1, 27.72], [-8.94, -2.58, 6.57], [-0.0, 2.58, 7.15], [-11.17, -3.86, 9.35], [-8.94, -2.58, 11.45], [0.0, 2.58, 12.25], [-8.94, -2.58, 14.15], [0.0, 2.58, 14.95], [0.0, 0.0, 17.06], [-8.94, -2.58, 19.18], [0.0, 2.58, 19.98], [-8.94, -2.58, 21.88], [0.0, 2.58, 22.67], [-11.15, -3.81, 24.89], [-8.74, -2.45, 26.93], [-0.31, 2.67, 28.03], [-0.0, 5.16, 6.57], [-2.24, 6.45, 7.15], [-2.23, 3.87, 9.35], [0.0, 5.16, 11.45], [-2.23, 6.45, 12.25], [0.0, 5.16, 14.15], [-2.23, 6.45, 14.95], [-2.23, 3.87, 17.06], [0.0, 5.16, 19.18], [-2.23, 6.45, 19.98], [0.0, 5.16, 21.88], [-2.23, 6.45, 22.67], [-2.18, 3.83, 24.8], [-11.12, 1.4, 27.1], [-2.22, 6.52, 27.56], [-3.82, 4.45, 54.86], [-2.54, 1.94, 54.88], [-5.97, -0.21, 53.82], [-1.81, 0.37, 53.77], [-4.59, 5.73, 52.45], [-11.14, 2.73, 52.45], [-4.16, 6.13, 50.66], [-0.42, 6.18, 50.67], [-4.47, 0.42, 50.7], [-2.3, 6.6, 50.77], [-3.94, 4.29, 50.22], [-2.31, 2.16, 50.12], [-2.21, 0.32, 48.5], [-2.23, 4.15, 48.5], [-0.63, 6.1, 48.5], [-3.98, 6.33, 48.5], [-2.29, 2.12, 46.79], [-3.89, 4.29, 46.66], [-2.29, 6.65, 46.32], [-4.49, 0.41, 46.36], [-0.42, 6.16, 46.32], [-4.13, 6.16, 46.33], [-0.19, 6.38, 44.46], [-4.38, 6.03, 44.47], [-2.0, 0.23, 43.43], [-5.86, 0.05, 43.46], [-2.1, 6.07, 42.18], [-4.01, 0.21, 42.15], [-2.15, 2.14, 42.16], [-3.96, 4.14, 42.13], [-4.0, 1.99, 40.86], [-3.86, 6.03, 40.89], [-2.51, 0.22, 39.85], [-2.05, 4.45, 39.85], [-2.27, 0.35, 37.98], [-2.28, 4.22, 37.99], [-2.63, 2.34, 37.95], [-4.15, 4.71, 37.99], [-2.03, 6.22, 37.65], [-4.16, 0.19, 37.53], [-4.07, 6.13, 35.81], [-0.37, 6.09, 35.81], [-2.49, 4.16, 35.81], [-2.11, 0.52, 35.81], [-4.15, 0.19, 34.18], [-2.05, 6.23, 34.04], [-2.3, 4.26, 33.66], [-2.28, 0.35, 33.68], [-4.19, 4.71, 33.59], [-2.62, 2.37, 33.69], [-1.92, 4.55, 31.86], [-2.4, 0.26, 31.8], [-4.23, 4.82, 29.68], [-3.97, 0.47, 30.19], [-5.43, -1.1, 29.53], [-2.54, 6.25, 29.49], [-0.1, 0.58, 54.86], [-9.99, 1.94, 54.88], [-2.24, 3.66, 53.82], [-9.26, 0.37, 53.77], [-0.86, 1.87, 52.45], [-7.42, -1.14, 52.45], [-0.44, 2.26, 50.66], [-7.86, -1.56, 50.67], [-0.74, 4.28, 50.7], [-9.75, -1.14, 50.77], [-0.22, 0.42, 50.22], [-9.75, 2.16, 50.12], [-9.65, 0.32, 48.5], [-9.68, 4.15, 48.5], [-8.07, -1.64, 48.5], [-0.25, 2.46, 48.5], [-9.74, 2.12, 46.79], [-0.17, 0.42, 46.66], [-9.73, -1.09, 46.32], [-0.77, 4.28, 46.36], [-7.87, -1.58, 46.32], [-0.41, 2.29, 46.33], [-7.63, -1.35, 44.46], [-0.65, 2.16, 44.47], [-9.44, 0.23, 43.43], [-2.13, 3.92, 43.46], [-9.55, -1.67, 42.18], [-0.29, 4.08, 42.15], [-9.6, 2.14, 42.16], [-0.24, 0.27, 42.13], [-0.27, 5.86, 40.86], [-0.13, 2.16, 40.89], [-9.96, 0.22, 39.85], [-9.5, -3.29, 39.85], [-9.72, 0.35, 37.98], [-9.73, 4.22, 37.99], [-10.08, 2.34, 37.95], [-0.43, 0.84, 37.99], [-9.48, -1.52, 37.65], [-0.43, 4.06, 37.53], [-0.34, 2.26, 35.81], [-7.82, -1.65, 35.81], [-9.93, 4.16, 35.81], [-9.56, 0.52, 35.81], [-0.43, 4.05, 34.12], [-9.46, -1.5, 34.0], [-9.74, 4.22, 33.63], [-9.74, 0.34, 33.6], [-0.44, 0.86, 33.72], [-10.06, 2.33, 33.64], [-9.65, -3.18, 31.81], [-10.16, 0.01, 31.75], [-0.47, 2.27, 31.26], [-0.66, 5.51, 30.26], [-1.15, 3.57, 29.62], [-10.69, -2.32, 29.49], [-7.55, 0.58, 54.86], [-6.27, -1.93, 54.88], [-9.69, 3.66, 53.82], [-5.53, 4.24, 53.77], [-8.31, 1.87, 52.45], [-3.69, 2.73, 52.45], [-7.89, 2.26, 50.66], [-4.14, 2.31, 50.67], [-8.19, 4.28, 50.7], [-6.03, 2.73, 50.77], [-7.67, 0.42, 50.22], [-6.03, -1.71, 50.12], [-5.93, 4.19, 48.5], [-5.95, 0.28, 48.5], [-4.35, 2.23, 48.5], [-7.7, 2.46, 48.5], [-6.02, -1.75, 46.79], [-7.62, 0.42, 46.66], [-6.01, 2.78, 46.32], [-8.22, 4.28, 46.36], [-4.14, 2.29, 46.32], [-7.86, 2.29, 46.33], [-3.91, 2.52, 44.46], [-8.1, 2.16, 44.47], [-5.72, 4.1, 43.43], [-9.58, 3.92, 43.46], [-5.83, 2.2, 42.18], [-7.73, 4.08, 42.15], [-5.87, -1.72, 42.16], [-7.69, 0.27, 42.13], [-7.72, -1.88, 40.86], [-7.58, 2.16, 40.89], [-6.24, 4.09, 39.85], [-5.77, 0.58, 39.85], [-6.0, 4.22, 37.98], [-6.0, 0.35, 37.99], [-6.35, -1.53, 37.95], [-7.87, 0.84, 37.99], [-5.76, 2.35, 37.65], [-7.88, 4.06, 37.53], [-7.79, 2.26, 35.81], [-4.09, 2.22, 35.81], [-6.21, 0.29, 35.81], [-5.84, 4.39, 35.81], [-7.89, 4.06, 34.12], [-5.78, 2.35, 34.01], [-5.99, 0.33, 33.67], [-6.02, 4.2, 33.62], [-7.86, 0.83, 33.46], [-6.35, -1.53, 33.68], [-5.46, 0.59, 31.86], [-6.36, 3.89, 31.75], [-7.0, 2.12, 30.74], [-8.62, -2.47, 29.77], [-8.41, 3.2, 29.5], [-5.25, 2.37, 29.55]], "largest_force_eV_per_A": 0.023}, "notes_on_the_results": {"warnings": ["In the slab of SrBi₂Ta₂O₉, the elements' potentials have shifted from the bulk's by amounts that differ by 0.53 eV, and their mean places its edges.", "SrBi₂Ta₂O₉'s bare levels, and so the dipole, are those of its partly filled plane, and may be far from a real surface's. So may the line-up, where the crystals hardly bond.", "The joined cell has rearranged, moving an atom of O in SrBi₂Ta₂O₉ by 1.9 Å, and another search could end elsewhere.", "Alone, the slab of SrBi₂Ta₂O₉ has rearranged, moving an atom of O by 2.5 Å. Its bare levels are that slab's, and the work is measured against it.", "In the joined cell, through much of the slab of SrBi₂Ta₂O₉, some distances between neighbours have changed by about 0.3 Å beyond any strain, so it may no longer have the structure that is named."]}, "run_times": ["structure search with the learned potential PET-MAD and D3 (243 atoms): 1,360 s on 16 vCPUs (AMD EPYC).", "r²SCAN+rVV10 potentials and edges of a bulk crystal in our DFT code, 2 runs (5 to 28 atoms): 4 to 16 s each on 16 vCPUs (AMD EPYC).", "HSE06 band edges of a bulk crystal in our DFT code (5 atoms): 6 s on 16 vCPUs (AMD EPYC).", "HSE06 band edges of a bulk crystal in our DFT code (28 atoms): 33 s on 60 vCPUs (AMD EPYC).", "r²SCAN+rVV10 relaxation of a slab in our DFT code, 3 runs (75 to 243 atoms): 55 to 1,220 s each on 16 vCPUs (AMD EPYC).", "r²SCAN+rVV10 single point of a slab in our DFT code, 3 runs (75 to 243 atoms): 57 to 535 s each on 16 vCPUs (AMD EPYC)."]}